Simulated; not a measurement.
{"property": "local vibrational modes of a defect", "host": "wurtzite ZnO", "formula": "ZnO", "defect": "Ag on a site of Zn paired with an interstitial Li", "symbol": "Ag_Zn–Li_i", "charge": "+1", "space_group_of_the_host": "P6_3mc", "series": ["Local modes of an interstitial Li paired with another defect, in wurtzite ZnO", "Local modes of Ag_Zn–Li_i in wurtzite ZnO, by charge", "Local modes of Ag_Zn–Li_i(+1) across hosts"], "method": "Every value is calculated by DFT, and not measured, in the plane-wave PAW program VASP 6.6.1, and is in the meta-GGA r²SCAN unless it's under another method's name. The cell has 72 sites, on the lattice of r²SCAN in our DFT code, with one mean-value k-point, a cutoff of 500 eV and the PAW files Ag_sv_GW, Li_sv_GW, O_GW_new and Zn_GW. Its charge has a uniform background, and its forces no correction for that. Each run began with a rough one in PBEsol, from neutral atoms, whose mismatch in charge can set off a BRMIX warning there. The form and spin that it starts from were the lowest at this charge in HSE06, in a search of many sites, shapes and spins in our DFT code, on an earlier build, in which this charge is stable for some Fermi levels. That leaves out states whose carrier spreads into the host's bands. Such a search misses a lower form in about 4% of cases. r²SCAN relaxed that start, and moved the light atom (Li#1) by ±0.02 Å along three axes. The other force constants began as the perfect supercell's in r²SCAN, with guessed springs for new bonds. Those that a local mode needs were then calculated, by further moves along it, until at least 95% of it lay along calculated moves. That analysis is by our own code. To compare methods, the screened hybrid HSE06 and the GGAs PBEsol and RPBE were each set to relax the defect in that cell, and to move it there along the highest of those modes, up to three (only the highest of a degenerate set), allowing for a small change in their shape. All keep that one lattice. Each method's own would change its values. There is no dispersion term, spin–orbit coupling, temperature or zero-point expansion of the lattice.", "lab_check": "For modes of heavier atoms, r²SCAN passed a check against 45 measured lines in semiconductors, with none in an oxide. It found no mode for one. Its harmonic values of the rest were 2.0% off on average and 9% at worst, and its changes between defects in one host were 8% off, with the right sign in 269 of the 270 that were over 3%. HSE06 was about 2% off, and PBEsol and RPBE 3 to 4% too low. Over both H and heavier atoms, 45 isotope shifts were 4.6% off. Most of the measured lines were read in abstracts, reviews and tables, and no mode in a gap of the host's bands was among them.", "known_error": "In 95 defects in oxides, nitrides and other crystals with wide gaps, a cell of about twice this size changed local modes by 0.5% on average and 2.6% at most, but for one that relaxed otherwise. A 2×2×2 k-mesh changed those of about 120 defects by 0.2% on average and 3% at most. Harder PAW files at 950 eV changed 115 defects' modes by 0.5% on average and 7% at most. Moving every atom changed three defects' by at most 0.2%. A mode near a band's edge can count as local in one cell and not in another, and one can be missed if it's weakly localised, above all in a gap, or if it lies mostly on a displaced neighbour. Under 1,000 cm⁻¹ HSE06's values, which come from its forces, are now and then rough. ", "definitions": "A local mode here lies outside the perfect crystal's phonon bands (over 1% above their top, or in a gap and 2.5% clear of them), and has at least 30% of its kinetic energy on the light atoms and their neighbours. The defect's other atoms may have modes of their own, which are given apart, and only where they were calculated and lie over 2% above the bands. The point group is that of the atoms within about 3 Å of the defect, to 0.05 Å. Modes that it makes degenerate are given as one, at their mean, since the cell's shape and its k-points can split them, and can lower the point group too. Wavenumbers are harmonic unless they're called anharmonic, and are for each element's commonest isotope. Whether a mode shows in infrared absorption or Raman scattering isn't calculated. A light atom's force constants and own wavenumbers are with every other atom held, along its three principal axes, and aren't lines of a spectrum. Its quartiles are those of the wavenumbers among which its kinetic energy along that axis is shared once all atoms move. Inside the host's bands these are rough, since they rest mostly on the perfect crystal's force constants, and are no sharp lines. A small v is a vacancy.", "notes": ["HSE06 has no value for a mode that may mix strongly with others in that method, or that it found unstable."], "structure_in_r²SCAN": {"shape": "One Li lies between the sites, with 3 O at 1.84 to 1.96 Å, 5 Zn at 2.43 to 2.58 Å and 1 Ag at 2.60 Å. One Ag lies 0.54 Å from a 4-fold site of Zn, with 4 O at 2.07 to 2.41 Å and 1 Li at 2.60 Å. Those two atoms are 2.60 Å apart.", "point_group": "Cs", "atoms_Å": {"Li#1": "0.000 0.000 0.000", "O#2": "-1.639 -0.685 0.467", "O#3": "1.636 -0.696 0.473", "O#4": "0.002 1.891 0.516", "Zn#5": "1.748 1.142 1.248", "Zn#6": "-1.748 1.151 1.245", "Zn#7": "-1.724 -0.820 -1.546", "Zn#8": "1.729 -0.826 -1.540", "Zn#9": "0.001 2.103 -1.498", "Ag#10": "0.002 -2.127 1.494", "O#11": "0.003 -3.837 0.323"}, "largest_force_left_eV/Å": 0.01}, "electrons_in_r²SCAN": {"net_spin_μB": 1, "moments_in_the_atoms'_spheres_μB": {"O#2": 0.07, "O#3": 0.08, "Ag#10": 0.27, "O#11": 0.16}, "least_gap_within_one_spin_at_the_k_point_eV": 0.31, "energies_of_other_net_spins_above_it_unrelaxed_eV": {"3 μB": 2.29}}, "top_of_the_host's_phonon_bands_in_r²SCAN": "584 cm⁻¹, from the force constants of a perfect cell of 140 sites. Those lack the long-range field of the longest longitudinal optical waves, which may lie higher, or in a gap. Without that field a gap among the optical bands can also close, and a mode in it then isn't listed.", "local_modes": [{"r²SCAN_wavenumber_cm⁻¹": 701, "degeneracy": 1, "lies": "20% above the host's phonon bands", "shares_of_its_kinetic_energy": {"Li#1": 0.71, "O#2": 0.14, "O#3": 0.13}, "moves_for_a_longest_of_1": {"Li#1": "1.00 0.00 0.00", "O#2": "-0.25 -0.12 0.08", "O#3": "-0.25 0.11 -0.07"}, "changes_of_bonds_with_those_moves": {"Li#1–O#2": 1.18, "Li#1–O#3": -1.17, "Li#1–Zn#5": -0.74, "Li#1–Zn#6": 0.73, "Li#1–Zn#7": 0.72, "Li#1–Zn#8": -0.72}, "direction_of_Li#1's_move": "90° from the c axis", "isotopes_in_r²SCAN": [{"change": "⁶Li in place of ⁷Li at Li#1", "wavenumber_cm⁻¹": 742, "shift_cm⁻¹": 41.3}], "by_method_cm⁻¹": {"r²SCAN": 701, "HSE06": 691, "PBEsol": 681, "RPBE": 684}, "methods'_range_as_%_of_their_mean": 2.8}, {"r²SCAN_wavenumber_cm⁻¹": 598, "degeneracy": 1, "lies": "2% above the host's phonon bands, but so near them that the longest longitudinal optical waves, which the cell lacks, may reach it", "shares_of_its_kinetic_energy": {"O#2": 0.29, "O#3": 0.28, "Li#1": 0.16}, "moves_for_a_longest_of_1": {"Li#1": "-0.04 0.93 -0.37", "O#2": "-0.68 -0.50 0.29", "O#3": "0.68 -0.49 0.28", "O#4": "0.00 0.07 0.05", "Zn#9": "0.00 -0.04 0.04"}, "changes_of_bonds_with_those_moves": {"Li#1–O#2": 1.27, "Li#1–O#3": 1.34, "Li#1–O#4": -0.71, "Li#1–Zn#5": -0.25, "Li#1–Zn#6": -0.3, "Li#1–Zn#9": -1.03, "Li#1–Ag#10": 0.98}, "isotopes_in_r²SCAN": [{"change": "⁶Li in place of ⁷Li at Li#1", "wavenumber_cm⁻¹": 607, "shift_cm⁻¹": 9.4}], "by_method_cm⁻¹": {"r²SCAN": 598, "HSE06": 607, "PBEsol": 579, "RPBE": 593}, "methods'_range_as_%_of_their_mean": 4.7}, {"r²SCAN_wavenumber_cm⁻¹": 359, "degeneracy": 1, "lies": "in the gap between the host's phonon bands, from 269 to 379 cm⁻¹", "shares_of_its_kinetic_energy": {"Li#1": 0.45, "O#3": 0.12, "O#2": 0.11, "O#4": 0.07, "Zn#9": 0.03, "Zn#7": 0.02}, "moves_for_a_longest_of_1": {"Li#1": "0.00 -0.42 0.91", "O#2": "0.04 -0.29 0.13", "O#3": "-0.04 -0.31 0.14", "O#4": "0.01 -0.26 0.03", "Zn#7": "-0.06 -0.02 -0.03", "Zn#8": "0.06 -0.02 -0.03", "Zn#9": "0.00 0.08 -0.03", "O#11": "0.01 0.08 -0.01"}, "changes_of_bonds_with_those_moves": {"Li#1–O#2": -0.28, "Li#1–O#3": -0.27, "Li#1–Zn#5": -0.27, "Li#1–Zn#6": -0.26, "Li#1–Zn#7": 0.5, "Li#1–Zn#8": 0.49, "Li#1–Zn#9": 0.96, "Li#1–Ag#10": -0.91}, "direction_of_Li#1's_move": "25° from the c axis", "isotopes_in_r²SCAN": [{"change": "⁶Li in place of ⁷Li at Li#1", "no_value": "It then mixes with other modes, or no longer counts as local."}], "by_method_cm⁻¹": {"r²SCAN": 359, "PBEsol": 350, "RPBE": 365}, "methods'_range_as_%_of_their_mean": 4.1}, {"r²SCAN_wavenumber_cm⁻¹": 343, "degeneracy": 1, "lies": "in the gap between the host's phonon bands, from 269 to 379 cm⁻¹", "motion": "It's mostly a motion of other atoms, with under a tenth of its kinetic energy on Li#1.", "shares_of_its_kinetic_energy": {"O#2": 0.31, "O#3": 0.3, "Li#1": 0.09, "Zn#7": 0.03, "Zn#6": 0.03, "Zn#8": 0.03, "Zn#5": 0.02}, "moves_for_a_longest_of_1": {"Li#1": "0.00 -0.40 0.70", "O#2": "-0.69 0.49 -0.54", "O#3": "0.67 0.47 -0.53", "O#4": "0.00 -0.12 -0.08", "Zn#5": "-0.07 -0.12 0.00", "Zn#6": "0.07 -0.12 0.00", "Zn#7": "0.01 -0.07 0.13", "Zn#8": "-0.01 -0.07 0.12", "Zn#9": "0.00 0.07 0.00", "Ag#10": "0.00 -0.02 0.05", "O#11": "0.00 0.17 -0.01"}, "changes_of_bonds_with_those_moves": {"Li#1–Zn#5": -0.27, "Li#1–Zn#6": -0.28, "Li#1–Zn#7": 0.24, "Li#1–Zn#8": 0.25, "Li#1–Zn#9": 0.79, "Li#1–Ag#10": -0.69}, "isotopes_in_r²SCAN": [{"change": "⁶Li in place of ⁷Li at Li#1", "wavenumber_cm⁻¹": 344, "shift_cm⁻¹": 1.0}]}, {"r²SCAN_wavenumber_cm⁻¹": 288, "degeneracy": 1, "lies": "in the gap between the host's phonon bands, from 269 to 379 cm⁻¹", "motion": "It's mostly a motion of other atoms, with under a tenth of its kinetic energy on Li#1.", "shares_of_its_kinetic_energy": {"O#3": 0.33, "O#2": 0.31, "Zn#6": 0.06, "Zn#5": 0.06, "Zn#7": 0.06, "Zn#8": 0.05}, "moves_for_a_longest_of_1": {"Li#1": "0.20 -0.02 0.01", "O#2": "0.68 -0.52 0.46", "O#3": "0.70 0.54 -0.47", "O#4": "-0.20 0.01 0.00", "Zn#5": "-0.10 -0.17 -0.03", "Zn#6": "-0.10 0.18 0.03", "Zn#7": "-0.10 0.00 -0.18", "Zn#8": "-0.09 -0.01 0.17"}, "changes_of_bonds_with_those_moves": {"Li#1–O#2": -0.12, "Li#1–O#3": 0.11, "Li#1–Zn#5": -0.31, "Li#1–Zn#6": 0.32, "Li#1–Zn#7": 0.32, "Li#1–Zn#8": -0.31}}], "light_atoms_in_r²SCAN": [{"atom": "Li#1", "neighbours_Å": {"O#2": 1.836, "O#3": 1.84, "O#4": 1.96, "Zn#5": 2.433, "Zn#6": 2.435, "Zn#7": 2.456, "Zn#8": 2.459, "Zn#9": 2.582, "Ag#10": 2.599}, "principal_axes": [{"axis": "-1.00 0.00 0.00", "force_constant_eV/Å²": 10.4, "own_wavenumber_cm⁻¹": 634, "quartiles_cm⁻¹": [530, 700, 700]}, {"axis": "0.00 1.00 0.03", "force_constant_eV/Å²": 5.31, "own_wavenumber_cm⁻¹": 454, "quartiles_cm⁻¹": [370, 460, 500]}, {"axis": "0.00 0.03 -1.00", "force_constant_eV/Å²": 3.37, "own_wavenumber_cm⁻¹": 362, "quartiles_cm⁻¹": [350, 360, 390]}]}], "bonds_by_method_Å": {"mean from Li#1 to O#2 and O#3": {"r²SCAN": 1.838, "HSE06": 1.835, "PBEsol": 1.84, "RPBE": 1.85}}, "host_crystal": {"primitive_cell_Å": ["3.2354 0.0000 0.0000", "-1.6177 2.8020 0.0000", "0.0000 0.0000 5.2115"], "supercell_matrices": {"72 sites": [[-1, -3, -1], [1, 3, -1], [3, 0, -1]]}}, "run_times": ["r²SCAN relaxation, force constants and local modes, in VASP, in the small cell (73 atoms): 19,390 s on 16 vCPUs (Intel Xeon).", "HSE06 relaxation and displacements, in VASP, in the small cell (73 atoms): 13,260 s on 32 vCPUs (AMD EPYC).", "PBEsol relaxation and displacements, in VASP, in the small cell (73 atoms): 1,536 s on 16 vCPUs (AMD EPYC).", "RPBE relaxation and displacements, in VASP, in the small cell (73 atoms): 1,433 s on 16 vCPUs (Intel Xeon).", "r²SCAN single point at another spin, in VASP, in the small cell (73 atoms): 285 s on 16 vCPUs (AMD EPYC)."]}